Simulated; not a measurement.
{"subject": "Diffusion of the Ir vacancy along the Σ5 (310)[001] symmetric tilt boundary of IrAl (CsCl type)", "series": ["Vacancies, alone or with a guest, diffusing along the Σ5 (310)[001] symmetric tilt boundary of IrAl (CsCl type), in which the moving element changes", "Diffusion of the Ir vacancy along grain boundaries of IrAl (CsCl type), in which the boundary changes"], "method": "Plane-wave PAW r²SCAN, at a cutoff of 570 eV, with no spin–orbit coupling, zero-point energy, tunnelling or entropy. The periodic cell has 156 sites and one defect, 9.0 Å from its images. Its size is fixed, as are the atoms at its second boundary, 12.8 Å away. The perfect crystal's cell has 128 sites, and meshes that are about as dense. The perfect crystal's lowest form was also relaxed in r²SCAN in a cell of 432 sites. That changes its lowest energy by -0.14 eV in r²SCAN, and the segregation energies count from there. PBEsol and RPBE take r²SCAN's change. The perfect crystal's barriers are still the smaller cell's. A learned potential proposed the defect's forms and the hops between them, some of several atoms at once, within about 4.5 Å of the boundary. An optimiser of ours then relaxed on r²SCAN's forces the forms that might be lowest, and the forms and saddles of the lowest routes, aiming at 0.03 eV/Å, on 4 k-points and with a Gaussian smearing of 0.25 eV. Those runs had no spin. Each relaxed hop was traced from end to end, in steps that move no atom by more than about 1 Å, so a short one may have no points but its ends and its top. No frequencies were calculated. Each energy is a single point on 26 k-points, with a search for lower electronic states, extrapolated from a smearing of 0.15 eV. There the program solves a few k-points and interpolates to the rest, and the search's trials take a coarser mesh. The other methods are such single points on r²SCAN's deciding structures, on 26 k-points, scaled to their own volume of IrAl: PBEsol (330 eV, lengths × 0.9984) and RPBE (330 eV, lengths × 1.0128). Lengths, charges and moments are r²SCAN's. A route is a chain of hops that carries the defect on without end, at least partly along the named direction, and its migration barrier is its highest point over that defect's lowest form. Either element could hop into the vacancy, making antisites near it (up to three in the search's starts), so the defect is any such group that lacks one Ir atom, and it travels whole. Routes that need a second vacancy are left out. The clean boundary has the crystal's composition, and a strongly bound defect may mean that a real one doesn't. Each migration barrier counts from the lowest state in its own cell, so where the boundary binds the mover it can have a higher one than the crystal and still carry more.", "known_errors": "In random cases without a gap, a second search, twice as hard and on another potential, changed the easiest direction's value by 0.03 eV on average (2% of the mean value), and by over 0.1 eV in 4 of 32, and the other direction's by 0.02 eV on average (1% of the mean value), and by over 0.1 eV in 3 of 32. In tests, mostly of metals' grain boundaries, a new search in a cell of about twice the area changed the easiest direction's value by 0.15 eV on average (8% of the mean value), and by over 0.1 eV in 7 of 12, and the other direction's by 0.13 eV on average (6% of the mean value), and by over 0.1 eV in 3 of 11. One ordered boundary or interface at 0 K isn't a real one, which is more disordered and has many routes. Perfect IrAl is barely stable against vacancies, and in r²SCAN slightly unstable. ", "lab_check": "Too few measurements could be compared to pass or fail our migration barriers in conducting compounds. The mean error of r²SCAN was 1.56 eV for 3 loosely measured activation energies of guests in films of TiN (205% of their size, with all of ours too high). Such measurements disagree widely, and a film may have open gaps between its grains.", "clean_boundary": {"method": "r²SCAN", "crystal": "CsCl type", "sigma": 5, "disorientation_deg": 36.87, "energy_J_m2": 1.369, "excess_volume_A": 0.5, "work_of_separation_J_m2": 3.67, "roomiest_hole_radius_A": 2.25, "roomiest_hole_radius_in_the_bulk_A": 1.67, "repeat_in_coincidence_cells": 1, "found_by": "A search of 1,011 trials on interatomic potentials, ranked by the learned PET-MAD, varied the grains' slide, the boundary's number of atoms and its repeat, at the crystal's composition. r²SCAN relaxed the lowest candidates, and this is the lowest of those that ended soundly, or the simplest that ties with it."}, "in_the_perfect_crystal": [{"defect": "the Ir vacancy", "searched": {"PET-MAD": {"starts": 131, "forms": 63, "paths": 118}, "r²SCAN": {"forms": 9, "paths": 2, "further_tops_looked_at": 1}}, "forms": [{"form": "A", "emptiest_Ir_site_before_it_was_emptied": {"neighbours_A": {"Al": [2.59, 2.59, 2.59, 2.59, 2.59, 2.59, 2.59, 2.59], "Ir": [2.99, 2.99, 2.99, 2.99, 2.99, 2.99]}, "next_atom_beyond_those_A": 4.23, "Voronoi_volume_A3": 13.4}, "nearest_atom_to_that_site_now_A": 2.45, "over_the_lowest_form_eV": {"r²SCAN": 0.0}}, {"form": "B", "antisites": ["Al on Ir, 5.0 Å from the empty site"], "element_of_the_empty_site": "Al", "emptiest_Al_site_before_it_was_emptied": {"neighbours_A": {"Ir": [2.59, 2.59, 2.59, 2.59, 2.59, 2.59, 2.59, 2.59], "Al": [2.99, 2.99, 2.99, 2.99, 2.99, 2.99]}, "next_atom_beyond_those_A": 4.23, "Voronoi_volume_A3": 13.4}, "nearest_atom_to_that_site_now_A": 2.6, "over_the_lowest_form_eV": {"r²SCAN": 2.89}}, {"form": "C", "antisites": ["Al on Ir, 3.0 Å from the empty site", "Ir on Al, 2.6 Å from the empty site"], "element_of_the_empty_site": "Ir", "emptiest_Ir_site_before_it_was_emptied": {"neighbours_A": {"Al": [2.59, 2.59, 2.59, 2.59, 2.59, 2.59, 2.59, 2.59], "Ir": [2.99, 2.99, 2.99, 2.99, 2.99, 2.99]}, "next_atom_beyond_those_A": 4.23, "Voronoi_volume_A3": 13.4}, "nearest_atom_to_that_site_now_A": 2.09, "over_the_lowest_form_eV": {"r²SCAN": 3.68}}, {"form": "D", "emptiest_Ir_site_before_it_was_emptied": {"neighbours_A": {"Al": [2.59, 2.59, 2.59, 2.59, 2.59, 2.59, 2.59, 2.59], "Ir": [2.99, 2.99, 2.99, 2.99, 2.99, 2.99]}, "next_atom_beyond_those_A": 4.23, "Voronoi_volume_A3": 13.4}, "nearest_atom_to_that_site_now_A": 1.66, "host_atoms_well_off_their_sites": 2, "over_the_lowest_form_eV": {"r²SCAN": 3.94}}, {"form": "E", "antisites": ["Al on Ir, 4.2 Å from the empty site", "Ir on Al, 5.0 Å from the empty site"], "element_of_the_empty_site": "Ir", "emptiest_Ir_site_before_it_was_emptied": {"neighbours_A": {"Al": [2.59, 2.59, 2.59, 2.59, 2.59, 2.59, 2.59, 2.59], "Ir": [2.99, 2.99, 2.99, 2.99, 2.99, 2.99]}, "next_atom_beyond_those_A": 4.23, "Voronoi_volume_A3": 13.4}, "nearest_atom_to_that_site_now_A": 2.34, "over_the_lowest_form_eV": {"r²SCAN": 4.22}}, {"form": "F", "antisites": ["Al on Ir, 2.6 Å from the empty site", "Al on Ir, 2.6 Å from the empty site"], "atoms_between_sites": ["Ir"], "element_of_the_empty_site": "Al", "emptiest_Al_site_before_it_was_emptied": {"neighbours_A": {"Ir": [2.59, 2.59, 2.59, 2.59, 2.59, 2.59, 2.59, 2.59], "Al": [2.99, 2.99, 2.99, 2.99, 2.99, 2.99]}, "next_atom_beyond_those_A": 4.23, "Voronoi_volume_A3": 13.4}, "nearest_atom_to_that_site_now_A": 2.13, "over_the_lowest_form_eV": {"r²SCAN": 4.38}}, {"form": "G", "antisites": ["Al on Ir, 5.2 Å from the empty site", "Ir on Al, 5.0 Å from the empty site"], "element_of_the_empty_site": "Ir", "emptiest_Ir_site_before_it_was_emptied": {"neighbours_A": {"Al": [2.59, 2.59, 2.59, 2.59, 2.59, 2.59, 2.59, 2.59], "Ir": [2.99, 2.99, 2.99, 2.99, 2.99, 2.99]}, "next_atom_beyond_those_A": 4.23, "Voronoi_volume_A3": 13.4}, "nearest_atom_to_that_site_now_A": 2.44, "over_the_lowest_form_eV": {"r²SCAN": 4.44}}, {"form": "H", "antisites": ["Al on Ir, 4.2 Å from the empty site", "Ir on Al, 2.6 Å from the empty site"], "element_of_the_empty_site": "Ir", "emptiest_Ir_site_before_it_was_emptied": {"neighbours_A": {"Al": [2.59, 2.59, 2.59, 2.59, 2.59, 2.59, 2.59, 2.59], "Ir": [2.99, 2.99, 2.99, 2.99, 2.99, 2.99]}, "next_atom_beyond_those_A": 4.23, "Voronoi_volume_A3": 13.4}, "nearest_atom_to_that_site_now_A": 2.11, "over_the_lowest_form_eV": {"r²SCAN": 4.57}}], "main_hops": [{"hop": 1, "between_forms": ["F", "C"], "atoms_that_move_A": [["Al", 2.06]], "Al_at_the_top": {"neighbours_A": {"Ir": [2.39, 2.51, 2.52], "Al": [2.45, 2.62, 2.62, 2.74, 2.84, 2.84]}, "next_atom_beyond_those_A": 3.13, "Voronoi_volume_A3": 15.0, "Bader_charge_e": 2.08}, "top_over_its_two_ends_eV": {"r²SCAN": [0.01, 0.71]}, "top_over_the_lowest_form_eV": {"r²SCAN": 4.39}}, {"hop": 2, "between_forms": ["A", "C"], "atoms_that_move_A": [["Al", 2.66], ["Ir", 2.1]], "Al_at_the_top": {"neighbours_A": {"Ir": [2.37, 2.79, 2.8, 2.83, 3.11, 3.11], "Al": [2.53, 2.62, 2.63, 2.65, 2.7, 2.7, 2.71]}, "next_atom_beyond_those_A": 4.07, "Voronoi_volume_A3": 13.6}, "top_over_its_two_ends_eV": {"r²SCAN": [4.77, 1.09]}, "top_over_the_lowest_form_eV": {"r²SCAN": 4.77}}], "lowest_route_in_any_direction": {"hops_in_a_repeat": 4, "repeat_A": 2.99, "highest_hop": 2, "migration_barrier_eV": {"r²SCAN": 4.77, "PBEsol": 4.57, "RPBE": 4.24}}}], "at_the_boundary": [{"defect": "the Ir vacancy", "searched": {"PET-MAD": {"starts": 789, "forms": 261, "paths": 334}, "r²SCAN": {"forms": 15, "paths": 12, "further_tops_looked_at": 12}}, "forms": [{"form": "A", "emptiest_Ir_site_before_it_was_emptied": {"height_A": 3.08, "neighbours_A": {"Al": [2.52, 2.52, 2.59, 2.59, 2.64, 2.64, 2.66, 2.66], "Ir": [2.93, 2.99, 2.99, 3.0, 3.03, 3.18]}, "next_atom_beyond_those_A": 4.19, "Voronoi_volume_A3": 13.6}, "nearest_atom_to_that_site_now_A": 2.3, "over_the_lowest_form_eV": {"r²SCAN": 0.0}}, {"form": "B", "emptiest_Ir_site_before_it_was_emptied": {"height_A": 1.29, "neighbours_A": {"Al": [2.49, 2.49, 2.53, 2.53, 2.71, 2.71], "Ir": [2.58, 2.9, 2.95, 2.99, 2.99]}, "next_atom_beyond_those_A": 3.3, "Voronoi_volume_A3": 14.6}, "nearest_atom_to_that_site_now_A": 2.35, "over_the_lowest_form_eV": {"r²SCAN": 0.19}}, {"form": "C", "emptiest_Ir_site_before_it_was_emptied": {"height_A": 2.09, "neighbours_A": {"Al": [2.55, 2.55, 2.58, 2.58, 2.63, 2.63, 2.73, 2.73], "Ir": [2.9, 2.99, 2.99, 3.03, 3.06]}, "next_atom_beyond_those_A": 4.17, "Voronoi_volume_A3": 14.1}, "nearest_atom_to_that_site_now_A": 2.49, "over_the_lowest_form_eV": {"r²SCAN": 0.22}}, {"form": "D", "emptiest_Ir_site_before_it_was_emptied": {"height_A": 0.0, "neighbours_A": {"Al": [2.64, 2.64, 2.64, 2.64, 2.7, 2.7, 2.7, 2.7], "Ir": [2.99, 2.99, 3.18, 3.18, 3.3, 3.3]}, "next_atom_beyond_those_A": 4.2, "Voronoi_volume_A3": 15.3}, "nearest_atom_to_that_site_now_A": 2.61, "over_the_lowest_form_eV": {"r²SCAN": 0.76}}, {"form": "E", "antisites": ["Al on Ir, 4.9 Å from the empty site"], "element_of_the_empty_site": "Al", "emptiest_Al_site_before_it_was_emptied": {"height_A": 1.3, "neighbours_A": {"Ir": [2.52, 2.52, 2.55, 2.55, 2.64, 2.64], "Al": [2.6, 2.88, 2.92, 2.99, 2.99, 3.11]}, "next_atom_beyond_those_A": 3.96, "Voronoi_volume_A3": 14.5}, "nearest_atom_to_that_site_now_A": 2.29, "over_the_lowest_form_eV": {"r²SCAN": 0.84}}, {"form": "F", "emptiest_Ir_site_before_it_was_emptied": {"height_A": 4.05, "neighbours_A": {"Al": [2.57, 2.57, 2.57, 2.57, 2.61, 2.61, 2.72, 2.72], "Ir": [2.93, 2.95, 2.99, 2.99, 3.0, 3.01]}, "next_atom_beyond_those_A": 4.19, "Voronoi_volume_A3": 13.6}, "nearest_atom_to_that_site_now_A": 2.44, "over_the_lowest_form_eV": {"r²SCAN": 0.87}}, {"form": "G", "antisites": ["Al on Ir, 2.5 Å from the empty site"], "element_of_the_empty_site": "Al", "emptiest_Al_site_before_it_was_emptied": {"height_A": 3.09, "neighbours_A": {"Ir": [2.49, 2.49, 2.6, 2.6, 2.61, 2.61, 2.63, 2.63]}, "next_atom_beyond_those_A": 2.96, "Voronoi_volume_A3": 13.4}, "nearest_atom_to_that_site_now_A": 1.88, "over_the_lowest_form_eV": {"r²SCAN": 1.2}}, {"form": "H", "atoms_between_sites": ["Al"], "element_of_the_empty_site": "Al", "emptiest_Al_site_before_it_was_emptied": {"height_A": 1.3, "neighbours_A": {"Ir": [2.52, 2.52, 2.55, 2.55, 2.64, 2.64], "Al": [2.6, 2.88, 2.92, 2.99, 2.99, 3.11]}, "next_atom_beyond_those_A": 3.96, "Voronoi_volume_A3": 14.5}, "nearest_atom_to_that_site_now_A": 2.38, "over_the_lowest_form_eV": {"r²SCAN": 1.68}}, {"form": "I", "antisites": ["Al on Ir, 2.5 Å from the empty site"], "element_of_the_empty_site": "Al", "emptiest_Al_site_before_it_was_emptied": {"height_A": 1.3, "neighbours_A": {"Ir": [2.52, 2.52, 2.55, 2.55, 2.64, 2.64], "Al": [2.6, 2.88, 2.92, 2.99, 2.99, 3.11]}, "next_atom_beyond_those_A": 3.96, "Voronoi_volume_A3": 14.5}, "nearest_atom_to_that_site_now_A": 2.27, "over_the_lowest_form_eV": {"r²SCAN": 1.69}}, {"form": "J", "antisites": ["Al on Ir, 3.2 Å from the empty site", "Ir on Al, 2.5 Å from the empty site"], "element_of_the_empty_site": "Ir", "emptiest_Ir_site_before_it_was_emptied": {"height_A": 3.08, "neighbours_A": {"Al": [2.52, 2.52, 2.59, 2.59, 2.64, 2.64, 2.66, 2.66], "Ir": [2.93, 2.99, 2.99, 3.0, 3.03, 3.18]}, "next_atom_beyond_those_A": 4.19, "Voronoi_volume_A3": 13.6}, "nearest_atom_to_that_site_now_A": 2.18, "over_the_lowest_form_eV": {"r²SCAN": 1.87}}, {"form": "K", "antisites": ["Al on Ir, 3.0 Å from the empty site", "Ir on Al, 2.5 Å from the empty site"], "element_of_the_empty_site": "Ir", "emptiest_Ir_site_before_it_was_emptied": {"height_A": 3.08, "neighbours_A": {"Al": [2.52, 2.52, 2.59, 2.59, 2.64, 2.64, 2.66, 2.66], "Ir": [2.93, 2.99, 2.99, 3.0, 3.03, 3.18]}, "next_atom_beyond_those_A": 4.19, "Voronoi_volume_A3": 13.6}, "nearest_atom_to_that_site_now_A": 2.21, "over_the_lowest_form_eV": {"r²SCAN": 2.05}}, {"form": "L", "atoms_between_sites": ["Al"], "element_of_the_empty_site": "Al", "emptiest_Al_site_before_it_was_emptied": {"height_A": 1.3, "neighbours_A": {"Ir": [2.52, 2.52, 2.55, 2.55, 2.64, 2.64], "Al": [2.6, 2.88, 2.92, 2.99, 2.99, 3.11]}, "next_atom_beyond_those_A": 3.96, "Voronoi_volume_A3": 14.5}, "nearest_atom_to_that_site_now_A": 2.25, "host_atoms_well_off_their_sites": 1, "over_the_lowest_form_eV": {"r²SCAN": 2.43}}, {"form": "M", "antisites": ["Al on Ir, 3.0 Å from the empty site", "Ir on Al, 2.5 Å from the empty site"], "element_of_the_empty_site": "Ir", "emptiest_Ir_site_before_it_was_emptied": {"height_A": 2.09, "neighbours_A": {"Al": [2.55, 2.55, 2.58, 2.58, 2.63, 2.63, 2.73, 2.73], "Ir": [2.9, 2.99, 2.99, 3.03, 3.06]}, "next_atom_beyond_those_A": 4.17, "Voronoi_volume_A3": 14.1}, "nearest_atom_to_that_site_now_A": 2.31, "over_the_lowest_form_eV": {"r²SCAN": 3.18}}], "main_hops": [{"hop": 1, "between_forms": ["B", "B"], "atoms_that_move_A": [["Ir", 2.95]], "Ir_at_the_top": {"height_A": 1.08, "neighbours_A": {"Al": [2.33, 2.38, 2.41], "Ir": [2.69, 2.69]}, "next_atom_beyond_those_A": 3.17, "Voronoi_volume_A3": 17.8, "Bader_charge_e": -1.53}, "top_over_its_two_ends_eV": {"r²SCAN": [2.65, 2.65]}, "top_over_the_lowest_form_eV": {"r²SCAN": 2.84}}, {"hop": 2, "between_forms": ["K", "I"], "atoms_that_move_A": [["Ir", 2.17]], "Ir_at_the_top": {"height_A": 2.26, "neighbours_A": {"Al": [2.39, 2.44, 2.49, 2.65, 2.77, 2.77, 3.0], "Ir": [2.78, 2.89]}, "next_atom_beyond_those_A": 3.11, "Voronoi_volume_A3": 15.3, "Bader_charge_e": -2.72}, "top_over_its_two_ends_eV": {"r²SCAN": [1.4, 1.76]}, "top_over_the_lowest_form_eV": {"r²SCAN": 3.45}}, {"hop": 3, "between_forms": ["K", "M"], "atoms_that_move_A": [["Al", 2.38], ["Al", 2.33]], "Al_at_the_top": {"height_A": 1.38, "neighbours_A": {"Ir": [2.31, 2.42], "Al": [2.59, 2.8, 2.82, 2.94, 2.95]}, "next_atom_beyond_those_A": 3.15, "Voronoi_volume_A3": 17.5, "Bader_charge_e": 1.77}, "top_over_its_two_ends_eV": {"r²SCAN": [1.55, 0.42]}, "top_over_the_lowest_form_eV": {"r²SCAN": 3.6}}, {"hop": 4, "between_forms": ["J", "H"], "atoms_that_move_A": [["Ir", 2.22]], "Ir_at_the_top": {"height_A": 1.99, "neighbours_A": {"Al": [2.39, 2.42, 2.5, 2.68, 2.77], "Ir": [2.83, 2.87]}, "next_atom_beyond_those_A": 3.18, "Voronoi_volume_A3": 16.7, "Bader_charge_e": -2.28}, "top_over_its_two_ends_eV": {"r²SCAN": [1.73, 1.92]}, "top_over_the_lowest_form_eV": {"r²SCAN": 3.61}}, {"hop": 5, "between_forms": ["J", "L"], "atoms_that_move_A": [["Ir", 2.19], ["Al", 2.01]], "Ir_at_the_top": {"height_A": 0.45, "neighbours_A": {"Al": [2.36, 2.39, 2.4, 2.56, 2.58]}, "next_atom_beyond_those_A": 2.96, "Voronoi_volume_A3": 16.9, "Bader_charge_e": -2.56}, "top_over_its_two_ends_eV": {"r²SCAN": [1.84, 1.28]}, "top_over_the_lowest_form_eV": {"r²SCAN": 3.71}}], "lowest_route_along_[001]": {"hops_in_a_repeat": 1, "repeat_A": {"[001]": 2.99, "[1-30]": 0.0}, "highest_hop": 1, "migration_barrier_eV": {"r²SCAN": 2.84, "PBEsol": 2.7, "RPBE": 2.47}}, "lowest_route_along_[1-30]": {"hops_in_a_repeat": 11, "repeat_A": {"[001]": 0.0, "[1-30]": 9.47}, "highest_hop": 5, "migration_barrier_eV": {"r²SCAN": 3.71, "PBEsol": 3.63, "RPBE": 3.23}}}], "result": {"in the perfect crystal": {"migration_barrier_eV": {"r²SCAN": 4.77, "PBEsol": 4.57, "RPBE": 4.24}}, "along [001]": {"migration_barrier_eV": {"r²SCAN": 2.84, "PBEsol": 2.7, "RPBE": 2.47}}, "along [1-30]": {"migration_barrier_eV": {"r²SCAN": 3.71, "PBEsol": 3.63, "RPBE": 3.23}}, "segregation_energy_eV_negative_if_bound": {"r²SCAN": 0.75, "PBEsol": 0.69, "RPBE": 0.66}, "easiest_top_over_the_lowest_state_in_the_perfect_crystal_eV": {"r²SCAN": 3.59, "PBEsol": 3.38, "RPBE": 3.13}, "easiest_direction_less_the_perfect_crystal_eV": {"r²SCAN": -1.93, "PBEsol": -1.88, "RPBE": -1.77}, "agreement": "The methods agree on the sign. In r²SCAN, PBEsol and RPBE the migration barrier is lower along the boundary. They span 0.16 eV, or 8% of the largest.", "with_the_segregation_energy_counted": {"about": "That difference plus the segregation energy is the change in the activation energy of the flux that this defect carries, while it's dilute and in equilibrium with the perfect crystal. A strongly bound one soon fills its sites, and then gains less. Another defect may carry more.", "easiest_direction_less_the_perfect_crystal_eV": {"r²SCAN": -1.18, "PBEsol": -1.19, "RPBE": -1.11}, "agreement": "The methods agree on the sign. In r²SCAN, PBEsol and RPBE that flux has a lower activation energy along the boundary. They span 0.08 eV, or 7% of the largest."}, "log10_rates": {"about": "The common logarithm of (kT/h) exp(−E/kT), per second, with that migration barrier as E. The prefactor is assumed, and entropies and correlation are left out, so it may be off by a few powers of ten. It's for a defect that is already there.", "at_100_C": {"easiest direction": {"r²SCAN": -25.5, "PBEsol": -23.6, "RPBE": -20.5, "spread": 5.0}, "perfect crystal": {"r²SCAN": -51.5, "PBEsol": -48.8, "RPBE": -44.4, "spread": 7.1}}, "at_400_C": {"easiest direction": {"r²SCAN": -8.1, "PBEsol": -7.1, "RPBE": -5.3, "spread": 2.8}, "perfect crystal": {"r²SCAN": -22.6, "PBEsol": -21.1, "RPBE": -18.6, "spread": 4.0}}}}, "structures": {"of": "the Ir vacancy, at the boundary, relaxed in r²SCAN", "cell_A": [[8.9808, 0.0, 0.0], [0.0, 9.4666, 0.0], [0.0, 0.0, 25.6128]], "boundary_at_z_A": 12.81, "symbols": "Al Al Al Al Al Al Al Al Al Al Al Al Al Al Al Ir Ir Ir Ir Ir Ir Ir Ir Ir Al Al Al Al Al Al Al Al Al Al Al Al Al Al Al Al Al Al Al Al Al Al Al Al Al Al Al Al Al Al Al Al Al Al Al Al Al Al Al Al Al Al Al Al Al Al Al Al Al Al Al Al Al Al Al Al Al Al Al Al Al Al Al Ir Ir Ir Ir Ir Ir Ir Ir Ir Ir Ir Ir Ir Ir Ir Ir Ir Ir Ir Ir Ir Ir Ir Ir Ir Ir Ir Ir Ir Ir Ir Ir Ir Ir Ir Ir Ir Ir Ir Ir Ir Ir Ir Ir Ir Ir Ir Ir Ir Ir Ir Ir Ir Ir Ir Ir Ir Ir Ir Ir Ir Ir Ir Ir Ir Ir Ir Ir", "lowest_form_A": [[1.5, 4.19, 0.0], [1.5, 1.36, 1.3], [1.5, 7.98, 1.96], [1.5, 7.98, 23.66], [1.5, 1.36, 24.31], [4.49, 4.19, 0.0], [4.49, 1.36, 1.3], [4.49, 7.98, 1.96], [4.49, 7.98, 23.66], [4.49, 1.36, 24.31], [7.48, 4.19, 0.0], [7.48, 1.36, 1.3], [7.48, 7.98, 1.96], [7.48, 7.98, 23.66], [7.48, 1.36, 24.31], [0.0, 9.08, 0.0], [0.0, 6.04, 1.29], [0.0, 6.04, 24.32], [2.99, 9.08, 0.0], [2.99, 6.04, 1.29], [2.99, 6.04, 24.32], [5.99, 9.08, 0.0], [5.99, 6.04, 1.29], [5.99, 6.04, 24.32], [1.5, 5.18, 3.09], [1.5, 2.36, 4.01], [1.5, 8.97, 5.0], [1.5, 6.18, 5.92], [1.5, 3.32, 6.9], [1.41, 0.46, 7.95], [1.44, 7.18, 8.83], [1.49, 4.3, 9.72], [1.47, 1.45, 10.78], [1.36, 8.21, 11.37], [1.48, 5.26, 12.79], [1.5, 8.12, 14.04], [1.5, 1.49, 14.76], [1.49, 4.29, 15.87], [1.49, 7.11, 16.78], [1.49, 0.51, 17.77], [1.5, 3.31, 18.71], [1.5, 6.16, 19.68], [1.5, 8.96, 20.62], [1.5, 2.36, 21.61], [1.5, 5.18, 22.52], [4.49, 5.18, 3.1], [4.49, 2.36, 4.02], [4.49, 8.97, 5.01], [4.49, 6.18, 5.93], [4.49, 3.32, 6.9], [4.49, 0.51, 7.83], [4.49, 7.12, 8.82], [4.49, 4.3, 9.73], [4.49, 1.48, 10.83], [4.49, 8.12, 11.5], [4.49, 5.28, 12.77], [4.49, 8.12, 14.08], [4.49, 1.49, 14.74], [4.49, 4.29, 15.88], [4.49, 7.1, 16.78], [4.49, 0.51, 17.77], [4.49, 3.31, 18.71], [4.49, 6.16, 19.68], [4.49, 8.96, 20.62], [4.49, 2.36, 21.61], [4.49, 5.18, 22.52], [7.48, 5.18, 3.09], [7.49, 2.36, 4.01], [7.49, 8.97, 5.0], [7.48, 6.18, 5.92], [7.49, 3.32, 6.9], [7.57, 0.46, 7.95], [7.54, 7.18, 8.83], [7.49, 4.3, 9.72], [7.51, 1.45, 10.78], [7.63, 8.21, 11.37], [7.5, 5.26, 12.79], [7.49, 8.12, 14.04], [7.48, 1.49, 14.76], [7.49, 4.29, 15.87], [7.49, 7.11, 16.78], [7.49, 0.51, 17.77], [7.48, 3.31, 18.71], [7.48, 6.16, 19.68], [7.48, 8.96, 20.62], [7.48, 2.36, 21.61], [7.48, 5.18, 22.52], [0.0, 3.27, 2.1], [0.0, 0.4, 3.09], [0.0, 7.1, 4.03], [0.0, 4.25, 5.0], [0.0, 1.42, 5.92], [0.0, 8.07, 6.88], [0.0, 5.26, 7.81], [0.0, 2.4, 8.75], [0.0, 6.18, 10.74], [0.0, 3.37, 11.5], [0.0, 0.43, 12.82], [0.0, 3.41, 14.08], [0.0, 6.21, 14.87], [0.0, 9.06, 15.87], [0.0, 2.38, 16.85], [0.0, 5.22, 17.79], [0.0, 8.06, 18.7], [0.0, 1.41, 19.7], [0.0, 4.24, 20.61], [0.0, 7.09, 21.56], [0.0, 0.39, 22.52], [0.0, 3.26, 23.52], [3.0, 3.26, 2.1], [2.99, 0.4, 3.09], [3.0, 7.1, 4.05], [3.0, 4.25, 5.0], [2.98, 1.41, 5.92], [2.99, 8.07, 6.91], [2.99, 5.24, 7.82], [2.99, 2.38, 8.76], [2.99, 9.07, 9.74], [2.98, 6.21, 10.72], [2.99, 3.41, 11.51], [3.0, 0.42, 12.81], [2.99, 3.42, 14.08], [2.99, 6.21, 14.87], [2.99, 9.07, 15.87], [2.99, 2.38, 16.84], [2.99, 5.22, 17.79], [2.99, 8.06, 18.69], [2.99, 1.41, 19.7], [2.99, 4.24, 20.61], [2.99, 7.09, 21.55], [2.99, 0.39, 22.53], [2.99, 3.26, 23.52], [5.99, 3.26, 2.1], [5.99, 0.4, 3.08], [5.98, 7.1, 4.05], [5.99, 4.25, 5.0], [6.0, 1.41, 5.92], [5.99, 8.07, 6.91], [5.99, 5.24, 7.82], [5.99, 2.38, 8.76], [5.99, 9.07, 9.74], [6.0, 6.21, 10.72], [6.0, 3.41, 11.51], [5.99, 0.42, 12.81], [5.99, 3.42, 14.08], [5.99, 6.21, 14.87], [5.99, 9.07, 15.87], [5.99, 2.38, 16.84], [5.99, 5.22, 17.79], [5.99, 8.06, 18.69], [5.99, 1.41, 19.7], [5.99, 4.24, 20.61], [5.99, 7.09, 21.56], [5.99, 0.39, 22.53], [5.99, 3.26, 23.52]], "top_of_the_easiest_route_A": [[1.5, 4.19, 0.0], [1.5, 1.36, 1.3], [1.5, 7.98, 1.96], [1.5, 7.98, 23.66], [1.5, 1.36, 24.31], [4.49, 4.19, 0.0], [4.49, 1.36, 1.3], [4.49, 7.98, 1.96], [4.49, 7.98, 23.66], [4.49, 1.36, 24.31], [7.48, 4.19, 0.0], [7.48, 1.36, 1.3], [7.48, 7.98, 1.96], [7.48, 7.98, 23.66], [7.48, 1.36, 24.31], [0.0, 9.08, 0.0], [0.0, 6.04, 1.29], [0.0, 6.04, 24.32], [2.99, 9.08, 0.0], [2.99, 6.04, 1.29], [2.99, 6.04, 24.32], [5.99, 9.08, 0.0], [5.99, 6.04, 1.29], [5.99, 6.04, 24.32], [1.5, 5.17, 3.09], [1.5, 2.35, 4.0], [1.5, 8.95, 4.99], [1.51, 6.15, 5.92], [1.5, 3.29, 6.91], [1.5, 0.5, 7.83], [1.51, 7.07, 8.84], [1.44, 4.24, 9.82], [1.46, 1.51, 10.87], [1.51, 8.07, 11.51], [1.45, 5.28, 12.83], [1.51, 8.15, 14.11], [1.49, 1.53, 14.72], [1.48, 4.31, 15.85], [1.51, 7.14, 16.82], [1.5, 0.54, 17.78], [1.5, 3.33, 18.7], [1.5, 6.17, 19.69], [1.5, 8.98, 20.63], [1.5, 2.37, 21.61], [1.5, 5.19, 22.52], [4.49, 5.17, 3.09], [4.49, 2.35, 4.0], [4.49, 8.95, 4.99], [4.47, 6.15, 5.92], [4.49, 3.29, 6.92], [4.49, 0.5, 7.83], [4.48, 7.07, 8.84], [4.55, 4.24, 9.82], [4.53, 1.51, 10.87], [4.48, 8.07, 11.51], [4.54, 5.28, 12.83], [4.48, 8.15, 14.11], [4.5, 1.53, 14.72], [4.51, 4.31, 15.85], [4.48, 7.14, 16.82], [4.49, 0.54, 17.79], [4.49, 3.33, 18.71], [4.49, 6.17, 19.69], [4.49, 8.98, 20.63], [4.49, 2.37, 21.61], [4.49, 5.19, 22.52], [7.48, 5.17, 3.09], [7.48, 2.35, 4.0], [7.48, 8.94, 4.99], [7.48, 6.15, 5.92], [7.48, 3.29, 6.89], [7.48, 0.49, 7.83], [7.48, 7.1, 8.81], [7.48, 4.35, 9.55], [7.49, 1.33, 10.8], [7.48, 8.08, 11.52], [7.49, 5.61, 12.94], [7.49, 8.15, 14.13], [7.49, 1.48, 14.74], [7.49, 4.31, 15.85], [7.49, 7.14, 16.82], [7.48, 0.54, 17.78], [7.48, 3.33, 18.7], [7.48, 6.17, 19.69], [7.48, 8.98, 20.62], [7.48, 2.37, 21.61], [7.48, 5.18, 22.52], [0.0, 3.26, 2.1], [0.0, 0.39, 3.09], [0.0, 7.08, 4.06], [0.0, 4.23, 5.01], [-0.0, 1.4, 5.92], [0.01, 8.04, 6.92], [0.02, 5.21, 7.81], [0.0, 2.37, 8.83], [0.01, 9.04, 9.72], [-0.01, 6.15, 10.74], [0.01, 0.36, 12.79], [-0.05, 3.43, 14.0], [0.01, 6.25, 14.93], [0.01, 9.11, 15.89], [0.01, 2.4, 16.82], [0.0, 5.24, 17.78], [0.0, 8.08, 18.71], [-0.0, 1.43, 19.69], [0.0, 4.26, 20.61], [0.0, 7.1, 21.56], [0.0, 0.4, 22.52], [-0.0, 3.26, 23.52], [3.0, 3.26, 2.1], [2.99, 0.39, 3.09], [2.99, 7.08, 4.05], [2.99, 4.23, 5.0], [3.0, 1.4, 5.92], [2.99, 8.04, 6.92], [2.99, 5.2, 7.85], [3.0, 2.36, 8.79], [2.99, 9.04, 9.73], [2.99, 6.14, 10.76], [2.99, 3.36, 11.52], [3.0, 0.44, 12.76], [3.0, 3.46, 14.05], [3.0, 6.24, 14.9], [3.0, 9.12, 15.89], [3.0, 2.41, 16.83], [3.0, 5.24, 17.78], [3.0, 8.08, 18.71], [2.99, 1.43, 19.7], [2.99, 4.26, 20.61], [2.99, 7.1, 21.56], [2.99, 0.4, 22.52], [2.99, 3.26, 23.52], [5.99, 3.26, 2.1], [5.99, 0.39, 3.09], [5.99, 7.08, 4.06], [5.98, 4.23, 5.01], [5.99, 1.4, 5.92], [5.98, 8.04, 6.92], [5.96, 5.21, 7.81], [5.99, 2.37, 8.83], [5.98, 9.04, 9.72], [5.99, 6.15, 10.74], [7.48, 3.52, 11.73], [5.99, 0.36, 12.79], [6.04, 3.42, 14.0], [5.98, 6.25, 14.93], [5.98, 9.11, 15.89], [5.98, 2.41, 16.82], [5.99, 5.24, 17.78], [5.99, 8.08, 18.71], [5.99, 1.43, 19.69], [5.99, 4.26, 20.61], [5.99, 7.1, 21.56], [5.99, 0.4, 22.52], [5.99, 3.27, 23.52]]}, "run_times": ["search for forms and paths on the learned potential PET-MAD (155 atoms): 3,714 s on 16 vCPUs (Intel Xeon).", "r²SCAN relaxations of forms, paths and saddles in the DFT code, 40 runs (127 to 155 atoms): 193 to 5,504 s each on 8 vCPUs (AMD EPYC, Intel Xeon).", "search for forms and paths on the learned potential PET-MAD, 11 runs (127 to 155 atoms): 4 to 2,967 s each on 8 vCPUs (AMD EPYC, Intel Xeon).", "r²SCAN single point, with a search for lower electronic states, in the DFT code, 26 runs (127 to 155 atoms): 35 to 50 s each on one H200.", "PBEsol stresses of the perfect crystal, for its lattice, in the DFT code (2 atoms): 8 s on 16 vCPUs (AMD EPYC).", "PBEsol single point, with a search for lower electronic states, in the DFT code, 6 runs (127 to 156 atoms): 16 to 22 s each on one H200.", "RPBE stresses of the perfect crystal, for its lattice, in the DFT code (2 atoms): 8 s on 16 vCPUs (AMD EPYC).", "RPBE single point, with a search for lower electronic states, in the DFT code, 6 runs (127 to 156 atoms): 15 to 23 s each on one H200.", "r²SCAN single point, with a search for lower electronic states, in the DFT code, 2 runs (128 to 156 atoms): 322 to 903 s each on 16 vCPUs (AMD EPYC).", "r²SCAN single point, with a search for lower electronic states, in the DFT code, 5 runs (127 to 432 atoms): 36 to 102 s each on one H100.", "PBEsol single point, with a search for lower electronic states, in the DFT code (128 atoms): 93 s on 16 vCPUs (AMD EPYC).", "RPBE single point, with a search for lower electronic states, in the DFT code (128 atoms): 83 s on 16 vCPUs (AMD EPYC).", "r²SCAN relaxation (127 atoms): 120 s on 8 vCPUs (AMD EPYC).", "r²SCAN relaxation (431 atoms): 20 s on one H100."]}